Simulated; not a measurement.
{"series": "Pairs of Mg on a site of Ga with a defect on a site of O in β-Ga2O3, at the charge +3", "what_changes": "the partner", "about": "These values are gathered from the members' own records, and the series may have further members that aren't given here. A pair of members is compared in the methods that have both. The methods disagree on it if two put it in opposite orders, each by more than any stated margin, and it's otherwise too close to tell if one is within that margin. Signs are counted likewise. A percentage is null where the mean size is within the margin. Agreement between methods doesn't show that they're right.", "quantities": [{"quantity": "the relaxation volume with the Fermi level tied to the conduction band's edge, in Å³", "methods_and_checks": ["Plane-wave PAW DFT, from supercells' stresses, with each method on its own lattice. Against measurements, and as a share of their mean size, HSE06 missed the volumes of 12 dopants in Si, Ge, GaAs and diamond by 20% on average, the pressure shifts of 16 levels in Si, Ge, GaAs and InP by 19%, and the traceless dipoles of 6 defects in Si and diamond by 26%, with every clear sign right. Most of those levels' shifts are largely the band's own. No other host was checked, and so no oxide or nitride."], "members": [{"member": "N on a site of O", "HSE06": 34.5, "DD-r²SCAN": 33.0, "r²SCAN": 32.9}, {"member": "S on a site of O", "HSE06": 39.9, "DD-r²SCAN": 38.3, "r²SCAN": 38.4}], "agreement": {"margin": 0.7, "all methods": {"on_each_member's_sign": {"agree": 2, "disagree": 0}, "on_each_pair's_order": {"agree": 1, "disagree": 0}}, "DD-r²SCAN against HSE06": {"on_each_member's_sign": {"agree": 2, "disagree": 0}, "on_each_pair's_order": {"agree": 1, "disagree": 0}, "mean_difference": -1.55, "mean_absolute_difference_as_percent_of_the_mean_size": 4.2, "mean_absolute_difference_in_changes_between_members_as_percent_of_their_mean_size": 1.9}, "r²SCAN against HSE06": {"on_each_member's_sign": {"agree": 2, "disagree": 0}, "on_each_pair's_order": {"agree": 1, "disagree": 0}, "mean_difference": -1.55, "mean_absolute_difference_as_percent_of_the_mean_size": 4.2, "mean_absolute_difference_in_changes_between_members_as_percent_of_their_mean_size": 1.9}}}]}